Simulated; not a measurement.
{"material": "Pnma GeS(100) on P-3m1 SnS₂(0001)", "family": "junctions of semiconductors and insulators", "design": {"substrate": "SnS2", "film": "GeS", "fit": 1}, "method": "One abrupt interface between two stoichiometric slabs in vacuum, at 0 K, with the film strained to the substrate. Indices are on the axes of each space group's standard setting. Each crystal was relaxed beforehand in r²SCAN+rVV10 in VASP. The learned potential PET-MAD ranked its faces and endings, and with D3 chose the arrangement, and but for magnetic metals and some other magnets set the film's thinning and inner displacements and each slab's far face, which DFT holds as they are. r²SCAN+rVV10 in our DFT code (PAW, 480 eV, dipole correction) relaxed up to 6 Å on each side of the interface, and the same atoms of each slab alone, for up to three pairs of endings. The values are those of the pair with the highest work of separation less the cost of its two cuts, which is the potential's less what the bare slabs gain in DFT. Band edges are those of the unstrained bulk crystals in HSE06, plus any spin–orbit shift from r²SCAN in VASP, lined up by the atoms' potentials in each slab's middle, and followed to the interface along any field there.", "check_against_measurements": {"summary": "The valence offsets were compared with published measurements on 103 pairs, whatever face was measured, and the conduction offsets on 40, many of them derived from measured gaps. They were 0.91 and 0.93 eV off (root mean square). Half of the valence offsets were within 0.38 eV, but 19 missed by over 1 eV, and the worst by 3.9 eV. Sorted afterwards, those with a face that is said to be made neutral by a partly filled plane, or with a warning of a field, did no better than predicting no change, and those with a gap of over 6 eV were about 1.2 eV off. The work and the dipole are unchecked. About a fifth of the library was added after this comparison: most of its magnets, ordered alloys and semimetals, every crystal of over 24 atoms, and those with Pr, Nd or a noble gas.", "properties": {"valence offset": {"bar": "missed, with a mean error in a change of 0.92 eV, against a bar of 0.35 and 1.76 for predicting no change", "least_change_taken_as_resolved": "0.95 eV"}, "conduction offset": {"bar": "missed, with a mean error in a change of 0.70 eV, against a bar of 0.35 and 1.42 for predicting no change", "least_change_taken_as_resolved": "0.95 eV"}}}, "warnings": ["Nothing tests how far the two crystals would react in time, or whether this interface could be grown. Other faces, endings or oxygen contents can give very different values."], "caution": "Some of these results are doubtful; see the notes after them.", "substrate": {"formula": "SnS2", "space_group": "P-3m1", "lattice_lengths_A": [3.664, 3.664, 5.928], "face": "(0001)", "cells_in_the_ending": 1, "outer_planes_before_relaxing": "S, Sn at 1.5 Å, S at 2.9 Å", "on_the_relaxed_bare_face": "each element's outermost atom lies at a depth of 0.0 Å for S and 1.5 Å for Sn", "hse06_gap_eV": 2.28, "r2scan_rvv10_gap_without_spin_orbit_coupling_eV": 1.69, "spin_orbit_coupling_included": true, "bare_ionisation_energy_eV": 7.31, "bare_electron_affinity_eV": 5.03}, "film": {"formula": "GeS", "space_group": "Pnma", "lattice_lengths_A": [10.519, 3.602, 4.409], "face": "(100)", "cells_in_the_ending": 1, "outer_planes_before_relaxing": "GeS, GeS at 2.5 Å", "on_the_relaxed_bare_face": "each element's outermost atom lies at a depth of 0.0 Å for Ge and 0.3 Å for S", "note": "The lattice lengths are the unstrained crystal's, and the bare levels the strained film's.", "hse06_gap_eV": 1.69, "r2scan_rvv10_gap_without_spin_orbit_coupling_eV": 1.3, "spin_orbit_coupling_included": true, "bare_ionisation_energy_eV": 5.1, "bare_electron_affinity_eV": 3.41}, "fit": "3 cells of GeS(100) on 4 of SnS₂(0001), with [010] along [11-20], in 46.5 Å² and 108 atoms; the film is strained by +1.7% and −4.0% in the plane and +0.7% along its normal", "values": {"valence_offset_eV": 1.93, "conduction_offset_eV": 1.33, "work_of_separation_J_per_m2": 0.31, "shortest_distance_across_A": 3.24, "interface_dipole_eV": -0.29, "alignment": "staggered (type II), with the lower conduction edge in SnS₂ and the higher valence edge in GeS"}, "standard_errors": {"valence_offset_eV": 0.2, "conduction_offset_eV": 0.2, "interface_dipole_eV": 0.2}, "definitions": {"valence_offset_eV": "The film's valence edge less the substrate's.", "conduction_offset_eV": "The film's conduction edge less the substrate's.", "work_of_separation_J_per_m2": "The energy to part the interface into two relaxed slabs, with the film still strained.", "shortest_distance_across_A": "The shortest distance between an atom of the substrate and one of the film.", "interface_dipole_eV": "How far joining raises the film's levels against the substrate's, from where a common vacuum level puts them.", "standard_errors": "Rough allowances for tied endings, a field in a slab, charge in r²SCAN's bands or a semimetal's gap on the k-mesh. They aren't statistical, and leave out the method's own error."}, "search": ["the learned potential PET-MAD, with D3's dispersion, relaxed 32 placings, and has a work of separation of 0.38 J/m² for this one", "SnS₂ ends, before relaxing and in one cell of its face, in S, Sn at 1.5 Å, S at 2.9 Å", "GeS ends, before relaxing and in one cell of its face, in GeS, GeS at 2.5 Å"], "other_endings": [], "bonding": "shortest distance across 3.24 Å (Ge–S, the film's atom first); contacts within 1.17 times their covalent radii and 0.7 Å of both atoms' shortest: none", "structure": {"cell_A": [[3.664, 0.0, 0.0], [0.0, 12.692, 0.0], [0.0, 0.0, 61.44]], "symbols": "S Sn S S Sn S S Sn S S Sn S S Sn S S Sn S S Sn S S Sn S S Sn S S Sn S S Sn S S Sn S S Sn S S Sn S S Sn S S Sn S Ge S S Ge Ge S S Ge Ge S S Ge Ge S S Ge Ge S S Ge Ge S S Ge Ge S S Ge Ge S S Ge Ge S S Ge Ge S S Ge Ge S S Ge Ge S S Ge Ge S S Ge Ge S S Ge Ge S S Ge", "substrate_atoms": 48, "positions_from_the_learned_potential_A": [[1.83, 1.06, 6.81], [0.0, 0.0, 8.28], [3.66, 2.12, 9.74], [1.83, 1.06, 12.74], [0.0, 0.0, 14.2], [0.0, 2.12, 15.66], [1.83, 1.06, 18.66], [0.0, 0.0, 20.13], [0.0, 2.12, 21.59], [1.83, 1.06, 24.55], [0.0, 0.0, 26.0], [0.0, 2.09, 27.51], [0.0, 4.23, 6.81], [1.83, 3.18, 8.28], [1.83, 5.29, 9.74], [3.66, 4.23, 12.74], [1.83, 3.17, 14.2], [1.83, 5.29, 15.66], [3.66, 4.23, 18.66], [1.83, 3.17, 20.13], [1.83, 5.29, 21.59], [0.0, 4.22, 24.59], [1.84, 3.16, 26.03], [1.84, 5.27, 27.52], [1.83, 7.41, 6.81], [0.0, 6.35, 8.28], [3.66, 8.46, 9.74], [1.83, 7.4, 12.74], [0.0, 6.35, 14.2], [0.0, 8.46, 15.66], [1.83, 7.4, 18.66], [0.0, 6.35, 20.13], [0.0, 8.46, 21.59], [1.84, 7.39, 24.59], [0.01, 6.33, 26.04], [0.0, 8.48, 27.49], [0.0, 10.58, 6.81], [1.83, 9.52, 8.28], [1.83, 11.64, 9.74], [3.66, 10.58, 12.74], [1.83, 9.52, 14.2], [1.83, 11.63, 15.66], [3.66, 10.58, 18.66], [1.83, 9.52, 20.13], [1.83, 11.63, 21.59], [0.0, 10.57, 24.55], [1.83, 9.53, 26.0], [1.83, 11.64, 27.48], [1.77, 10.35, 54.63], [3.6, 11.94, 54.34], [1.77, 9.84, 52.28], [3.6, 8.24, 51.99], [1.78, 11.57, 49.24], [3.61, 9.98, 48.96], [1.78, 7.87, 46.86], [3.61, 9.45, 46.58], [1.78, 10.42, 43.94], [3.61, 12.01, 43.66], [1.78, 9.89, 41.57], [3.61, 8.3, 41.28], [1.78, 11.57, 38.65], [3.61, 9.98, 38.37], [1.78, 7.87, 36.27], [3.61, 9.45, 35.99], [1.78, 10.4, 33.16], [3.61, 12.0, 32.91], [1.78, 9.85, 30.83], [3.61, 8.22, 30.65], [1.77, 1.88, 54.63], [3.6, 3.48, 54.34], [1.77, 1.37, 52.28], [3.6, 12.48, 51.99], [1.78, 3.11, 49.24], [3.61, 1.52, 48.96], [1.78, 12.1, 46.86], [3.61, 0.99, 46.58], [1.78, 1.96, 43.94], [3.61, 3.55, 43.66], [1.78, 1.43, 41.57], [3.61, 12.54, 41.28], [1.78, 3.11, 38.65], [3.61, 1.52, 38.37], [1.78, 12.1, 36.27], [3.61, 0.99, 35.99], [1.78, 1.92, 33.18], [3.61, 3.52, 32.96], [1.78, 1.45, 30.83], [3.61, 12.54, 30.53], [1.77, 6.12, 54.63], [3.6, 7.71, 54.34], [1.77, 5.61, 52.28], [3.6, 4.01, 51.99], [1.78, 7.34, 49.24], [3.61, 5.75, 48.96], [1.78, 3.64, 46.86], [3.61, 5.22, 46.58], [1.78, 6.19, 43.94], [3.61, 7.78, 43.66], [1.78, 5.66, 41.57], [3.61, 4.07, 41.28], [1.78, 7.34, 38.65], [3.61, 5.75, 38.37], [1.78, 3.64, 36.27], [3.61, 5.22, 35.99], [1.77, 6.19, 33.33], [3.61, 7.78, 33.09], [1.77, 5.72, 30.98], [3.6, 4.12, 30.6]], "relaxed_positions_A": [[1.83, 1.06, 6.81], [0.0, 0.0, 8.28], [3.66, 2.12, 9.74], [1.83, 1.06, 12.74], [0.0, 0.0, 14.2], [0.0, 2.12, 15.66], [1.83, 1.06, 18.66], [0.0, 0.0, 20.13], [0.0, 2.12, 21.59], [1.83, 1.07, 24.59], [-0.0, 0.01, 26.05], [-0.0, 2.1, 27.55], [0.0, 4.23, 6.81], [1.83, 3.18, 8.28], [1.83, 5.29, 9.74], [3.66, 4.23, 12.74], [1.83, 3.17, 14.2], [1.83, 5.29, 15.66], [3.66, 4.23, 18.66], [1.83, 3.17, 20.13], [1.83, 5.29, 21.59], [0.0, 4.22, 24.62], [1.83, 3.17, 26.09], [1.83, 5.3, 27.54], [1.83, 7.41, 6.81], [0.0, 6.35, 8.28], [3.66, 8.46, 9.74], [1.83, 7.4, 12.74], [0.0, 6.35, 14.2], [0.0, 8.46, 15.66], [1.83, 7.4, 18.66], [0.0, 6.35, 20.13], [0.0, 8.46, 21.59], [1.83, 7.39, 24.58], [0.0, 6.35, 26.05], [0.0, 8.5, 27.48], [0.0, 10.58, 6.81], [1.83, 9.52, 8.28], [1.83, 11.64, 9.74], [3.66, 10.58, 12.74], [1.83, 9.52, 14.2], [1.83, 11.63, 15.66], [3.66, 10.58, 18.66], [1.83, 9.52, 20.13], [1.83, 11.63, 21.59], [-0.0, 10.6, 24.55], [1.83, 9.54, 26.0], [1.83, 11.63, 27.5], [1.77, 10.32, 54.57], [3.6, 11.92, 54.27], [1.77, 9.81, 52.21], [3.6, 8.22, 51.93], [1.78, 11.55, 49.18], [3.61, 9.96, 48.9], [1.78, 7.84, 46.8], [3.61, 9.43, 46.52], [1.78, 10.39, 43.88], [3.61, 11.98, 43.59], [1.78, 9.86, 41.5], [3.61, 8.28, 41.22], [1.78, 11.55, 38.59], [3.61, 9.96, 38.31], [1.78, 7.84, 36.21], [3.61, 9.43, 35.93], [1.78, 10.41, 33.19], [3.61, 12.0, 32.91], [1.78, 9.83, 30.85], [3.61, 8.2, 30.7], [1.77, 1.86, 54.57], [3.6, 3.45, 54.27], [1.77, 1.35, 52.21], [3.6, 12.45, 51.93], [1.78, 3.08, 49.18], [3.61, 1.49, 48.9], [1.78, 12.07, 46.8], [3.61, 0.97, 46.52], [1.78, 1.93, 43.88], [3.61, 3.52, 43.59], [1.78, 1.4, 41.5], [3.61, 12.51, 41.22], [1.78, 3.08, 38.59], [3.61, 1.49, 38.31], [1.78, 12.07, 36.21], [3.61, 0.97, 35.93], [1.78, 1.92, 33.2], [3.61, 3.51, 32.96], [1.78, 1.44, 30.83], [3.61, 12.53, 30.56], [1.77, 6.09, 54.57], [3.6, 7.68, 54.27], [1.77, 5.58, 52.21], [3.6, 3.99, 51.93], [1.78, 7.31, 49.18], [3.61, 5.72, 48.9], [1.78, 3.61, 46.8], [3.61, 5.2, 46.52], [1.78, 6.16, 43.88], [3.61, 7.75, 43.59], [1.78, 5.63, 41.5], [3.61, 4.05, 41.22], [1.78, 7.31, 38.59], [3.61, 5.72, 38.31], [1.78, 3.61, 36.21], [3.61, 5.2, 35.93], [1.78, 6.2, 33.36], [3.61, 7.79, 33.09], [1.78, 5.7, 30.99], [3.61, 4.12, 30.65]], "largest_force_eV_per_A": 0.011}, "notes_on_the_results": {"warnings": ["In r²SCAN's narrower gaps the two crystals' bands overlap, so charge that passes between them may make the offsets too small."]}, "run_times": ["structure search with the learned potential PET-MAD and D3 (108 atoms): 239 s on 16 vCPUs (AMD EPYC).", "r²SCAN+rVV10 potentials and edges of a bulk crystal in our DFT code, 2 runs (3 to 8 atoms): 4 to 6 s each on 16 vCPUs (AMD EPYC, Intel Xeon).", "HSE06 band edges of a bulk crystal in our DFT code, 2 runs (3 to 8 atoms): 6 to 7 s each on 16 vCPUs (AMD EPYC, Intel Xeon).", "r²SCAN+rVV10 relaxation of a slab in our DFT code, 3 runs (48 to 108 atoms): 29 to 235 s each on 16 vCPUs (AMD EPYC, Intel Xeon).", "r²SCAN+rVV10 single point of a slab in our DFT code, 3 runs (48 to 108 atoms): 22 to 118 s each on 16 vCPUs (AMD EPYC)."]}